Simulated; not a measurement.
{"what": "One Ar atom of 25 eV hits bare TiN(100), after adding 8.4 O per nm², along the normal, as an ion from a plasma would", "aimed_at": "point 1 of an evenly scattered sequence", "series": "Other records change one of the energy, the projectile, the angle, the aim and the surface.", "method": "Born–Oppenheimer dynamics on r²SCAN forces from plane-wave PAW DFT in VASP, at a cutoff of 400 eV, with the PAW files Ti_sv_GW, N_GW_new, O_GW_new and Ar_GW, one k-point off Γ, Gaussian smearing of 0.2 eV and no dipole correction. Our script moved the atoms by velocity Verlet, with a varying time step. The slab was relaxed in r²SCAN, to forces of 0.04 eV/Å, and starts at rest, with no thermal or zero-point motion. The Ar arrives as a neutral atom with 25 eV far from the surface, and stands for an ion that has been neutralised on its way in. The atoms at the slab's back are on weak springs, with friction and a mass of at least 16 daltons, so that they take up the shock as a deep solid would. Atoms over 4.8 Å to the side of the first contact have a weaker friction, which takes up what would have spread sideways, unless the projectile has touched them or they're off their sites. Spin-polarised states are tried as atoms come loose, but only for H and for those with two or more unpaired electrons when free, and not always for fast ones, which can be taken out from 1 Å beyond a bond's length. If a trial's state is lower, and the atom or group that gains the moment is loose, that gets the difference back as motion, having been pulled back by too high a state. Otherwise the difference is lost. Whatever comes clear of the slab is taken out of the cell, and its energy is corrected for the rest of its way by calculating it and the slab apart. The run ends 60 fs after the last atom had 1 eV or was on its way out, or at a limit of time or steps. It goes on for up to 510 fs after the hardest collision while a halogen, or a projectile heavier than He, is driven in and most of the energy is potential, since it may then rebound. If a bond has changed, an atom other than H is over 2 Å from its place, or the slab has gained or lost an atom, it's then relaxed with its back held, which is a sudden quench.", "surface": "The slab was cut from the bulk crystal, with 4 atomic layers. The lowest 2 are held at the bulk's places. The modified layer is the lowest of 6,167 structures that a search on learned potentials tried, of which r²SCAN+rVV10 in our DFT code relaxed and ranked the best. It needn't be the form that a plasma leaves. For this impact it was repeated sideways, to 2 times the area. The cell is Ti₆₄N₆₄O₁₂, over 143 Å², and 8.4 Å thick. Here only 32 atoms count as its back, and the rest are free.", "known_errors": "This is one trajectory, and no yield or mean. The first collision changes smoothly with the aim and the energy, but what leaves and what damage stays can change wholly with a shift of a few tenths of an Å, as a real surface's vibrations would bring. The surface is undamaged, where one under a plasma is soon disordered. The electrons stay in their ground state, so an ion's neutralisation energy and any heating of the electrons are left out. Along the part of its path that lies no more than 1 Å outside the slab, Lindhard and Scharff's formula puts the projectile's loss to them at 2.1 eV (8% of its energy), which is only a rough guide for so slow an atom. The usual cells' sizes and frictions were tested with the learned potential NEP89 and a ZBL repulsion, on 780 impacts of Ar at 25 to 75 eV on 13 surfaces, against cells of about 800 to 1,500 atoms, which for the amorphous ones were wider but no deeper. The projectile's fate was the same in 97%, and the energy that it kept differed by a mean 0.4% of the impact's. Where either cell lost an atom off its top, both lost as many in about 70%. The counts of broken bonds differed by 28% of their mean. This sort of impact hasn't been checked against measurements.", "depths": "Depths count down from the host's top, which is the highest atom of its own elements in the slab at rest, outside any loose molecule, and are negative above that. Bonds are judged by distance.", "first_atoms_near_the_line_of_flight_in_r²SCAN": [{"atom": "O", "depth_Å": -0.24, "off_the_line_by_Å": 1.91, "bonded_to": "2 Ti", "its_shortest_bond_Å": 1.78, "Bader_charge_e": -1.09}, {"atom": "N", "depth_Å": 2.03, "off_the_line_by_Å": 0.89, "bonded_to": "3 Ti", "its_shortest_bond_Å": 1.9, "Bader_charge_e": -1.35}, {"atom": "Ti", "depth_Å": 2.02, "off_the_line_by_Å": 1.27, "bonded_to": "5 N", "its_shortest_bond_Å": 1.91, "Bader_charge_e": 1.98}, {"atom": "Ti", "depth_Å": 3.9, "off_the_line_by_Å": 0.99, "bonded_to": "6 N", "its_shortest_bond_Å": 1.9, "Bader_charge_e": 1.91}], "outcome_in_r²SCAN": "The Ar is reflected, and keeps 1.32 eV (5.3% of its energy). Nothing else leaves within 393 fs. Once relaxed, atoms of the slab that have moved by over 1 Å: 2 N (the deepest began 2.0 Å beneath the host's top), of which 1 took a like atom's place. The furthest move is 2.98 Å. Bonds between its remaining atoms that are broken: 3 Ti–N. New ones: 3 Ti–N and 1 N–N (1.42 to 2.10 Å).", "the_trajectory_in_r²SCAN": {"fs": 393, "steps": 167, "the_projectile's_greatest_depth_Å": 1.09, "its_closest_approaches_Å": {"N": 1.77, "O": 2.1, "Ti": 1.65}, "what_came_clear": [{"what": "Ar", "through": "the top", "clear_after_fs": 335, "kinetic_energy_far_away_eV": 1.32, "degrees_from_the_normal": 30, "turned_by_degrees": 150, "cost_of_the_rest_of_its_way_when_taken_out_eV": 0.02}], "greatest_kinetic_energy_of_one_of_the_slab's_atoms_eV": {"Ti": {"in_the_trajectory": 7.85, "from_a_head-on_collision_of_two_free_atoms": 24.8}, "N": {"in_the_trajectory": 3.1, "from_a_head-on_collision_of_two_free_atoms": 19.22}, "O": {"in_the_trajectory": 0.65, "from_a_head-on_collision_of_two_free_atoms": 20.42}}, "where_the_energy_is_at_the_end_eV": {"the_motion_of_all_that_left": 1.32, "the_motion_of_all_that_stayed": 3.94, "potential_energy": 7.48, "taken_up_by_friction": 12.05, "lost_by_the_total's_error": 0.2}, "some_steps": {"columns": ["fs", "the projectile's depth, Å", "its kinetic energy, eV", "its nearest atom, Å", "the slab's kinetic energy, eV", "the potential energy, eV"], "rows": [[1.2, -2.96, 25.02, "O 3.32", 0.0, -0.02], [7.1, -2.31, 24.95, "O 2.82", 0.0, 0.05], [13.0, -1.66, 24.56, "O 2.40", 0.01, 0.45], [19.0, -1.02, 23.58, "O 2.14", 0.13, 1.31], [25.0, -0.38, 22.59, "O 2.15", 0.51, 1.92], [31.2, 0.24, 19.66, "N 2.04", 0.87, 4.48], [39.2, 0.87, 6.17, "Ti 1.65", 4.31, 14.6], [129.0, 0.25, 0.79, "Ti 2.60", 8.18, 13.33], [208.9, -1.03, 1.31, "Ti 3.06", 6.56, 10.94], [258.9, -2.06, 1.32, "O 2.99", 6.71, 8.9], [334.5, -3.73, 1.34, "O 3.87", 4.69, 8.32], [376.6, null, null, null, 4.03, 7.82]]}}, "the_hardest_collision": {"about": "The step with the greatest force on the projectile, before anything had left. Its potential energy counts from the slab at rest and the projectile far away, and is a single point in each method on r²SCAN's structures. ", "fs": 39.2, "depth_Å": 0.87, "nearest_atom": "Ti", "distance_Å": 1.65, "r²SCAN_force_eV_per_Å": 35.3, "the_projectile's_kinetic_energy_eV": 6.17, "potential_energy_eV": {"r²SCAN": 14.59, "r²SCAN+rVV10": 14.35, "PBEsol": 13.59, "RPBE": 15.36}, "the_methods'_spread": "1.77 eV, which is 7% of the impact's energy"}, "afterwards": {"about": "The slab was relaxed in r²SCAN to forces of 0.06 eV/Å, which can leave a few tenths of an eV of strain. The lasting energy is that of this slab, and of each atom or group that was taken out, relaxed and at rest, over the untouched slab's and the free projectile's. The other methods' are single points on r²SCAN's structures. One k-point couples the damage to its periodic images, so each method's value includes +0.01 eV, by which a shifted 2×2 mesh changes r²SCAN's on the same structures.", "lasting_energy_eV (negative is downhill)": {"r²SCAN": 3.19, "r²SCAN+rVV10": 3.23, "PBEsol": 2.58, "RPBE": 2.7}, "methods_on_its_sign": "they agree", "starting_places_with_no_like_atom_within_1_Å": "1 N", "the_furthest_moves_of_over_1_Å": ["N from -0.55 0.70 -2.03 to -2.45 2.99 -1.99", "N from -2.54 2.86 -1.88 to -2.51 2.34 -0.72"]}, "starting_structure": {"about": "36 atoms at and beneath the first contact, relaxed in r²SCAN. All places are in Cartesian Å, with x and y from the aim, and z from the host's top. The line of flight crosses x = y = 0 at z = 2.22.", "cell": [[8.449, 8.449, 0.0], [-8.449, 8.449, 0.0], [0.0, 0.0, 22.4]], "atoms": ["O 1.68 0.92 0.24", "O -0.33 2.93 0.24", "O 1.64 -3.68 0.16", "O 3.51 2.90 0.16", "O 3.81 -1.20 0.15", "O -2.44 -3.39 0.15", "Ti 1.53 2.78 0.00", "Ti -3.55 -2.30 -0.79", "Ti 2.70 -0.09 -0.80", "Ti -1.34 3.95 -0.81", "Ti -1.34 -4.49 -0.81", "Ti 1.73 -3.28 -1.53", "Ti 3.92 2.98 -1.53", "N 1.82 3.07 -1.85", "N 1.61 -1.29 -1.88", "N -2.54 2.86 -1.88", "N -2.45 -1.20 -1.90", "N -0.30 -3.29 -1.93", "N 3.90 0.95 -1.93", "N -4.54 0.95 -1.93", "Ti -0.41 -1.21 -2.02", "Ti -2.46 0.84 -2.02", "N -0.55 0.70 -2.03", "Ti 1.72 2.97 -3.77", "Ti -0.31 0.94 -3.90", "Ti -0.38 -3.45 -3.90", "Ti 3.75 0.87 -3.90", "Ti 1.80 -1.23 -3.93", "Ti -2.49 3.05 -3.93", "N -0.39 -1.26 -3.96", "N -2.51 0.86 -3.96", "N 1.74 -3.37 -3.96", "Ti -2.59 -1.34 -3.99", "N 1.72 0.89 -4.02", "N -0.37 2.98 -4.02", "N 3.83 -1.25 -4.02"]}, "run_times": ["r²SCAN relaxation in VASP (140 atoms): 3,983 s on 32 vCPUs (AMD EPYC).", "single points of a free atom or molecule in VASP, in several spin states (r²SCAN) (1 atoms): 32 s on 16 vCPUs (AMD EPYC).", "a leg of a r²SCAN trajectory in VASP, 3 runs (141 atoms): 12,163 to 12,226 s each on 32 vCPUs (AMD EPYC).", "r²SCAN relaxation in VASP, after an impact (140 atoms): 3,179 s on 32 vCPUs (AMD EPYC).", "single points in VASP (r²SCAN, r²SCAN+rVV10, PBEsol, RPBE), 3 runs (140 to 141 atoms): 990 to 1,323 s each on 32 vCPUs (AMD EPYC, Intel Xeon).", "single points of a free atom or molecule in VASP, in several spin states (r²SCAN, r²SCAN+rVV10, PBEsol, RPBE) (1 atoms): 54 s on 16 vCPUs (AMD EPYC).", "single point in VASP (r²SCAN), 2 runs (140 atoms): 1,449 to 1,697 s each on 32 vCPUs (AMD EPYC, Intel Xeon).", "r²SCAN single point in VASP, with Bader's charges by critic2 (140 atoms): 491 s on 32 vCPUs (AMD EPYC)."]}